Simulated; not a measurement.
{"material": "amorphous Sr₄₉Si₄₃La₈ oxide", "family": "silicate, aluminate and oxynitride glasses", "design": {"Al": 0, "Mg": 0, "Sr": 49, "La": 8, "Y": 0, "Sc": 0, "Ta": 0, "Ti": 0, "nitrogen": 0}, "nominal_atomic_percent": {"Sr": 19.84, "Si": 17.41, "La": 3.24, "O": 59.51}, "method": "One small cell of this glass, which a learned potential quenched from the melt. r²SCAN in the DFT code relaxed the atoms without spin, in a cell whose volume the potential had set, and HSE06 was run on the result. A gap lies between a cell's highest filled and lowest empty levels at Γ, so tail and defect states count. The formation energy is from the elements' crystals and O₂ and N₂ molecules, with no correction. The quench is many orders of magnitude faster than any real melt's, and the glass has no hydrogen or pores, so a deposited film may be denser or lighter. This composition may crystallise or unmix when it is really melted.", "check_against_measurements": "None of these values has been checked against measurements.", "atoms_in_the_cell": {"La": 2, "O": 47, "Si": 14, "Sr": 16}, "shows_crystalline_order": false, "formation_energy_ev_per_atom": -3.208, "r2scan_gap_ev": 4.455, "hse06_gap_ev": 5.491, "relaxation": {"converged": true, "steps": 6, "energy_change_ev": -0.095, "largest_force_left_ev_per_angstrom": 0.033}, "structure_from_the_learned_potential": {"cubic_cell_side_angstrom": 10.675, "positions_angstrom": {"La": [[7.785, 1.867, 5.011], [3.387, 0.152, 4.213]], "O": [[8.039, 1.037, 7.671], [0.143, 2.221, 9.627], [2.11, 3.536, 1.956], [6.65, 10.53, 5.748], [5.597, 10.645, 8.162], [0.445, 9.461, 0.837], [8.766, 6.328, 2.134], [9.29, 0.655, 1.888], [2.516, 7.793, 0.818], [6.599, 4.943, 7.438], [1.37, 3.012, 5.902], [4.627, 7.017, 8.525], [1.883, 9.158, 3.062], [3.947, 1.341, 6.409], [5.693, 9.645, 0.528], [6.255, 3.575, 5.218], [7.84, 9.109, 7.708], [6.724, 0.342, 2.502], [3.954, 4.788, 3.452], [6.55, 6.337, 0.652], [9.163, 6.865, 7.325], [4.93, 9.225, 3.208], [8.935, 8.615, 5.289], [1.247, 4.754, 9.692], [2.964, 5.414, 7.253], [4.068, 2.136, 3.108], [4.58, 3.741, 1.068], [0.038, 3.621, 3.679], [9.37, 4.503, 9.34], [7.743, 2.676, 2.771], [0.953, 7.294, 5.555], [4.217, 7.341, 5.788], [1.74, 9.914, 5.799], [8.569, 7.943, 0.01], [7.41, 1.604, 0.253], [8.702, 4.07, 5.969], [1.362, 1.342, 3.667], [10.048, 1.411, 5.232], [3.138, 0.556, 8.837], [7.182, 5.949, 4.86], [10.478, 3.843, 1.044], [2.397, 8.017, 7.636], [4.898, 2.516, 8.709], [7.224, 8.402, 2.344], [2.88, 10.516, 1.055], [10.596, 9.078, 7.391], [0.859, 5.848, 2.61]], "Si": [[4.368, 1.153, 7.964], [0.708, 4.289, 2.339], [3.703, 3.559, 2.428], [7.762, 7.236, 1.252], [9.158, 8.392, 6.869], [7.017, 10.534, 7.314], [7.192, 4.73, 5.949], [6.055, 9.547, 2.078], [1.294, 8.546, 6.522], [10.64, 3.796, 10.04], [1.966, 9.205, 1.426], [0.567, 2.367, 4.651], [3.63, 6.906, 7.23], [7.849, 1.395, 1.802]], "Sr": [[6.38, 8.194, 4.952], [2.841, 6.995, 3.651], [4.864, 1.341, 0.418], [10.4, 9.995, 3.795], [7.48, 3.049, 8.851], [0.136, 6.842, 0.443], [3.892, 3.718, 5.75], [3.846, 9.007, 9.729], [9.603, 6.202, 4.38], [8.971, 10.253, 10.232], [7.16, 6.754, 8.907], [3.755, 4.797, 9.611], [6.512, 4.753, 2.614], [1.07, 1.07, 7.524], [0.926, 1.34, 1.145], [0.329, 5.144, 7.292]]}}, "structure_relaxed_by_dft": {"cubic_cell_side_angstrom": 10.675, "positions_angstrom": {"La": [[7.769, 1.877, 4.992], [3.386, 0.157, 4.191]], "O": [[8.0, 1.059, 7.651], [0.141, 2.22, 9.624], [2.125, 3.512, 1.992], [6.645, 10.524, 5.724], [5.592, 10.616, 8.143], [0.435, 9.525, 0.836], [8.807, 6.389, 2.151], [9.242, 0.66, 1.889], [2.479, 7.855, 0.789], [6.645, 4.968, 7.479], [1.365, 2.989, 5.887], [4.616, 6.991, 8.511], [1.845, 9.14, 3.061], [3.916, 1.303, 6.411], [5.692, 9.629, 0.509], [6.291, 3.571, 5.285], [7.832, 9.11, 7.69], [6.678, 0.363, 2.492], [3.993, 4.832, 3.418], [6.582, 6.35, 0.684], [9.163, 6.866, 7.358], [4.91, 9.207, 3.168], [8.936, 8.584, 5.289], [1.289, 4.714, 9.671], [2.969, 5.403, 7.206], [4.084, 2.189, 3.202], [4.563, 3.694, 1.056], [0.032, 3.596, 3.667], [9.397, 4.524, 9.369], [7.712, 2.709, 2.739], [0.927, 7.274, 5.571], [4.194, 7.386, 5.796], [1.771, 9.877, 5.81], [8.584, 7.951, 0.011], [7.391, 1.605, 0.239], [8.741, 4.098, 5.996], [1.353, 1.311, 3.668], [10.034, 1.405, 5.22], [3.158, 0.542, 8.86], [7.197, 5.959, 4.898], [10.501, 3.863, 1.042], [2.361, 7.984, 7.669], [4.912, 2.499, 8.664], [7.238, 8.433, 2.333], [2.874, 10.558, 1.114], [10.586, 9.088, 7.378], [0.893, 5.833, 2.617]], "Si": [[4.368, 1.127, 7.954], [0.726, 4.28, 2.347], [3.723, 3.571, 2.439], [7.787, 7.26, 1.258], [9.155, 8.379, 6.87], [7.006, 10.532, 7.29], [7.227, 4.744, 5.991], [6.05, 9.55, 2.06], [1.291, 8.523, 6.528], [10.663, 3.795, 10.04], [1.949, 9.247, 1.429], [0.555, 2.344, 4.642], [3.616, 6.898, 7.22], [7.81, 1.415, 1.793]], "Sr": [[6.376, 8.201, 4.929], [2.845, 7.013, 3.666], [4.829, 1.312, 0.392], [10.361, 9.973, 3.79], [7.506, 3.057, 8.858], [0.146, 6.855, 0.45], [3.908, 3.683, 5.706], [3.852, 8.97, 9.724], [9.609, 6.17, 4.393], [8.948, 10.265, 10.265], [7.159, 6.793, 8.917], [3.775, 4.739, 9.544], [6.526, 4.788, 2.642], [1.112, 1.033, 7.482], [0.89, 1.362, 1.169], [0.319, 5.124, 7.299]]}}, "run_times": ["a learned potential's quench at 7 K/ps in LAMMPS, 4 melts to a run, 4 runs (398 to 400 atoms): 2,360 to 2,585 s each on 4 vCPUs (AMD EPYC, Intel Xeon).", "a learned potential's quench of 6 small cells in LAMMPS (79 atoms): 148 s on 4 vCPUs (AMD EPYC).", "r²SCAN relaxation, 6 runs (79 atoms): 24 to 88 s each on 16 vCPUs (AMD EPYC, Intel Xeon).", "r²SCAN single point, 6 runs (79 atoms): 7 to 20 s each on 16 vCPUs (AMD EPYC, Intel Xeon).", "HSE06 single point, 6 runs (79 atoms): 15 to 35 s each on 16 vCPUs (AMD EPYC, Intel Xeon)."]}